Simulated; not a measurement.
{"series": "Adsorption of OHx on fluorinated bixbyite In₂O₃(111), with 10.1 F per nm²", "what_changes": "the number of H", "about": "These values are gathered from the members' own records, and the series may have further members that aren't given here. A pair of members is compared in the methods that have both. The methods disagree on it if two put it in opposite orders, each by more than any stated margin, and it's otherwise too close to tell if one is within that margin. Signs are counted likewise. A percentage is null where the mean size is within the margin. Agreement between methods doesn't show that they're right.", "quantities": [{"quantity": "adsorption energy, in eV", "methods_and_checks": ["Plane-wave PAW DFT, with one adsorbate in a periodic slab's cell. A learned potential proposed the poses, r²SCAN+rVV10 relaxed the best, and the other functionals took its lowest structure, which they relaxed again on metals and left as it was elsewhere, so another form may be lower in them. Each value is for the lowest structure found in which the adsorbate stays whole, counted from the clean slab and the free adsorbate, and is negative for binding. A member that reacted in every start, or in effect in its lowest structure, is missing. Reactions weren't searched for and no barrier was calculated, so a member with no remark on a lower product may be only metastable too. Members can also differ in their cell, as each one's coverage shows, and unlike surfaces in their slab's thickness and in how fully they're ended."], "members": [{"member": "O", "note": "0.6 per nm²; O bonded to the surface's In at 2.07 Å, with 1 In–O bond of the slab opened, reaching below the outermost atoms; its class is unchecked against measurements", "r²SCAN+rVV10": -1.77, "rev-vdW-DF2": -2.03, "RPBE-D3": -1.6, "HSE06-D3": -1.55, "ωB97M-V": -1.64}, {"member": "OH", "note": "0.6 per nm²; O bonded to the surface's In at 2.22 Å, hydrogen-bonded, with 1 In–O bond of the slab opened; its class is unchecked against measurements", "r²SCAN+rVV10": -1.22, "rev-vdW-DF2": -1.09, "RPBE-D3": -0.89, "HSE06-D3": -1.05, "ωB97M-V": -1.14}, {"member": "H2O", "note": "0.6 per nm²; O bonded to the surface's In at 2.18 Å, hydrogen-bonded, with 1 In–O bond of the slab opened; its class is unchecked against measurements", "r²SCAN+rVV10": -1.42, "rev-vdW-DF2": -1.21, "RPBE-D3": -1.05, "HSE06-D3": -1.33, "ωB97M-V": -1.41}], "agreement": {"margin": 0.05, "all methods": {"on_each_member's_sign": {"agree": 3, "disagree": 0}, "on_each_pair's_order": {"agree": 3, "disagree": 0}}, "rev-vdW-DF2 against r²SCAN+rVV10": {"on_each_member's_sign": {"agree": 3, "disagree": 0}, "on_each_pair's_order": {"agree": 3, "disagree": 0}, "mean_difference": 0.0267, "mean_absolute_difference_as_percent_of_the_mean_size": 13.6, "mean_absolute_difference_in_changes_between_members_as_percent_of_their_mean_size": 85.5}, "RPBE-D3 against r²SCAN+rVV10": {"on_each_member's_sign": {"agree": 3, "disagree": 0}, "on_each_pair's_order": {"agree": 3, "disagree": 0}, "mean_difference": 0.29, "mean_absolute_difference_as_percent_of_the_mean_size": 19.7, "mean_absolute_difference_in_changes_between_members_as_percent_of_their_mean_size": 36.4}, "HSE06-D3 against r²SCAN+rVV10": {"on_each_member's_sign": {"agree": 3, "disagree": 0}, "on_each_pair's_order": {"agree": 3, "disagree": 0}, "mean_difference": 0.16, "mean_absolute_difference_as_percent_of_the_mean_size": 10.9, "mean_absolute_difference_in_changes_between_members_as_percent_of_their_mean_size": 23.6}, "ωB97M-V against r²SCAN+rVV10": {"on_each_member's_sign": {"agree": 3, "disagree": 0}, "on_each_pair's_order": {"agree": 3, "disagree": 0}, "mean_difference": 0.0733, "mean_absolute_difference_as_percent_of_the_mean_size": 5.0, "mean_absolute_difference_in_changes_between_members_as_percent_of_their_mean_size": 21.8}}}]}